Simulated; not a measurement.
{"formula": "HgAt3", "space_group": "C2", "property": "orbital make-up of the electronic states", "method": {"name": "r²SCAN+rVV10, with Löwdin's projections of the states", "program": "our DFT code", "known_error": "In our tests on 61 crystals, our DFT code and VASP agreed within 0.05 eV on a centre and 1 point on a share nine times in ten, but another choice of orbitals often changes a share by 10 to 60% of itself, and typically moves a centre by 0.1 eV, or by 0.3 for an early metal's d and 0.7 for a metal's p."}, "notes": ["Our DFT code projects the states on free atoms' orbitals, made orthogonal by Löwdin's method, and our own script averages over energy, so counts and shares are approximate.", "A shell's centre is the mean energy of the middle 80% of its filled states, over all its element's atoms, and its marks are the means around their 10% and 90% points. Its count includes its share of the bonds, so a formally empty shell has one too.", "Energies are from the valence-band top, and states are counted down to −17 eV. A shell may have gaps between its marks, so its centre is a mean and needn't be a level. Weight in a distant band can pull a mark far out, and the centre too.", "The shares of the highest filled and the lowest empty state are means over any states that are degenerate with them. Those within 0.3 eV can differ, since a flatter band nearby can outweigh that state.", "The rest of the states lies in shells that aren't named, such as most elements' outer s, or in no orbital, as between the atoms. Most metals' empty p shells aren't projected on, so their neighbours' counts and shares take in part of that weight.", "These states are calculated without spin–orbit coupling, which would split At 6p and Hg 5d, and could mix or swap the make-up of the band edges.", "The remaining notes are on the crystal's structure and ground state.", "Nearly all the compounds of At from which the hull is built are copies of like elements' compounds, so a missing competing phase is likelier than usual.", "Spin–orbit coupling, left out unless a result names it, is strong in At. In our r²SCAN tests it raised four astatides' formation energies by 0.2 eV per At atom, lowered KAtF₄'s by as much, and narrowed the astatides' gaps by up to 0.9 eV.", "The ground state's two gaps alone don't show whether spin–orbit coupling has inverted the bands.", "Without spin–orbit coupling, a narrow gap in r²SCAN+rVV10 of a compound of Sb, Te, Hg or Tl can be too wide as well as too narrow.", "With spin–orbit coupling a gap in r²SCAN+rVV10 is usually too narrow, unless the bands are inverted, so it needn't be nearer the real one than the gap without."], "values": {"filled_shells": {"Hg 5d": {"electrons_per_atom": 10.0, "centre_eV": -6.54, "lower_mark_eV": -6.7, "upper_mark_eV": -6.0}, "At 6p": {"electrons_per_atom": 5.2, "centre_eV": -1.77, "lower_mark_eV": -4.3, "upper_mark_eV": -0.5}}, "shares_within_0.3_eV_of_the_valence_band_top_percent": {"At 6p": 97, "Hg 5d": 1, "the rest": 2}, "shares_within_0.3_eV_of_the_conduction_band_bottom_percent": {"At 6p": 67, "the rest": 33}, "shares_of_the_highest_filled_state_percent": {"At 6p": 98, "Hg 5d": 1, "the rest": 1}, "shares_of_the_lowest_empty_state_percent": {"At 6p": 62, "the rest": 38}}, "structure": {"cell": {"a": 12.773, "b": 7.024, "c": 8.715, "beta": 117.83}, "sites": [["Hg", "4c", 0.1827, 0, 0.0771], ["At", "2a", 0, 0.7156, 0], ["At", "2b", 0, 0.7552, 0.5], ["At", "4c", 0.1077, 0.2564, 0.7828], ["At", "4c", 0.2285, 0.2654, 0.363]], "relaxed_in": "r²SCAN+rVV10", "starting_structure": "a guess, made by putting other elements into another crystal's structure, with its cell estimated from like compounds, by learned potentials and a fit to DFT's volumes"}, "ground_state": {"method": "r²SCAN+rVV10", "program": "our DFT code", "energy_above_hull_meV_per_atom": 3, "magnetic_order": "none"}, "run_times": {"this_property": ["Our DFT code, r²SCAN+rVV10 single point with density of states (8 atoms, 100 k-points, 800-point k-mesh for the density of states): 2.4 min on 16 vCPUs (Intel Xeon)."]}}